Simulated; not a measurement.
{"film": "amorphous InGaZnO₄ of low density (5.24 g/cm³)", "defect": "one added O", "series": "Added O atoms in amorphous InGaZnO₄ of low density (5.24 g/cm³), from site to site", "method": "Plane-wave PAW DFT in our DFT code, at the one k-point (¼, ¼, ¼) and at the film's own fixed lattice. r²SCAN found the structures, with the middle of a smooth cutoff at 330 eV in the searches and then at 540 eV. HSE06, DD-PBE0 and HISS are single points at those structures, at 510 eV. DD-PBE0 has 1/ε∞ = 0.307 of exact exchange, by the film's calculated ε∞, and HISS is a double range-separated hybrid. An even number of electrons was relaxed without spin, and then tested for a lower magnetic state in r²SCAN, but in the hybrids only at a peroxide's saddles with a narrow gap. \"HSE06, relaxed\" is no single point, but has each structure converged again in HSE06. At each charge DFT relaxed starting structures about the site. Where a first round of those gave a form of the wanted sort, with an even number of electrons, a learned potential proposed more. The lowest form of that sort was taken, which needn't be the lowest in the cell. Where hops were searched, it then settled, step by step, into any lower minimum that it reaches with its charge kept, either over less than 0.2 eV or, if that minimum is no hop away, by a way no higher than its lowest hop. The film wasn't annealed about it. At −2 the added O is an oxide ion like the rest, and is taken to be the one that is left over when all O are matched to the perfect film's sites by the least movement. At 0 two O are bonded, as a peroxide. The first starts lay within about 3.5 Å of the chosen O, and were followed wherever they relaxed to. The charge −1, which has one hole within 4.2 Å of the added O, was searched from their forms. A single hole counts as trapped if two atoms have at least 0.45 of its spin in r²SCAN, by Hirshfeld's moments. r²SCAN tends to spread a hole, and to distort the film too little about it. It may find none where a hybrid would, and the hybrids' single points may bind one too weakly. That, or a missed form, would make the correlation energy U too low. So a hole was also relaxed in HSE06 directly, with the metals pushed back from one O near the defect, and the spin set there. It began from r²SCAN's lowest minimum, or from the form with no hole, and r²SCAN's starts may include its result. In \"HSE06, relaxed\", levels and comparisons between sites take the lower of the two forms, unless that hole went over 4.2 Å away. Where it's over 0.1 eV the lower, those comparisons leave out the other methods' values that involve this charge, as a film's means always do. They leave out those values in every method where HSE06's hole didn't stay at the defect, and r²SCAN's lies over 0.2 eV above one that spread or went elsewhere. A hop moves the defect by over 1.5 Å, or changes which anions are bonded to each other. It keeps its charge all the way, and in r²SCAN has a barrier back of at least 0.15 eV. Ways on which the charge leaves for a band weren't aimed at, and don't count. An oxide ion often moves by pushing on the next, so any O within 3 Å of it may make that move. But where the spare's own place moves no more than 1.5 Å, it's called a rearrangement, and isn't ranked among the ion's hops. A peroxide's paths were searched without spin, so a lower one on which its two holes part would be missed. A hop's barrier is r²SCAN's highest saddle over the start, with no zero-point energy or correction for images. Where it has several, those within 0.1 eV of that one were tested too, and some lower ones, as where its prefactor is large. So was every saddle at which a peroxide's bond is over 1.6 Å long, or shared with a third O, as the hybrids raise those. Its rate adds the waiting time over any of them that lengthens the wait by a quarter or more in some method. An untested one may still be the slowest. A rate is along that one way, and counts no time in any minimum but the start. A hop's end may fall further. A single hop may be undone, so these aren't the activation energies of diffusion. Climbing-image nudged elastic bands (NEBs) ran towards the likeliest neighbouring minima. A saddle was sought at each hump, and any that converged was relaxed down both sides, until saddles, or NEBs with no hump, joined the two ends, or a few rounds had run. The lowest hops found are given, with each sort of end in turn. Rates are from harmonic transition-state theory with quantum modes and no thermal expansion, times Skodje and Truhlar's tunnelling factor for a parabolic barrier. A prefactor is one saddle's rate divided by exp(−barrier/kT), so it includes the zero-point energy, which the barrier leaves out. Every method's rate has r²SCAN's prefactor, in which any other mode within 15 cm⁻¹ of zero counts as 15. The modes are the whole cell's, at the lower cutoff. Structures and charges are r²SCAN's. A way that was still unjoined after a few rounds of NEBs was dropped, unless those put it under every joined hop, in which case more were run. In, Ga and Zn count as bonded to O, F or N within 2.65, 2.35 and 2.5 Å, and to Cl within 0.35 more. Two anions are bonded within 2.1 Å, or 2.3 with Cl. A metal's count of O leaves out an added O₂. Its bond to O is broken or made if it passes that length by 0.15 Å on both sides.", "film's_making": "The film is modelled by 8 cubic, periodic and stoichiometric cells of 168 atoms, with no surface and no hydrogen of their own. A learned potential cooled each from a melt, at 10 K/ps from 1,900 to 700 K, in a swollen box that it then released, which left it less dense, with wider voids. r²SCAN relaxed the cells to zero pressure, though a cube keeps a shear stress of about 1 GPa, and aged them: it put a vacancy (neutral, and +2) or a proton at each O, or a hydride beside each metal atom, relaxed, undid that and relaxed again, and kept any form that was over 0.04 eV lower with no O–O or metal–metal bond. A wider search can still find lower ones. A sputtered or ALD film isn't made so, and its structure may differ.", "known_errors": "At 14 sites of seven such defects in two compositions, r²SCAN's search was repeated with about twice the starts and paths. Two, of F and Cl in an O's place, found lower starts and hadn't ended. Of the others' 14 lowest barriers, eight stayed within 0.05 eV, and six fell, by 3 to 23%, so a lower hop is often missed. Converged again in cells four times as large, in r²SCAN at the lower cutoff, 13 barriers moved by 0.06 eV (root mean square; 4% of their mean), and one of them by about 20%. Another, which moves 26 atoms, didn't converge there. At the same structures, 94 r²SCAN barriers, none of them O₂'s, differed in VASP by 0.05 eV (root mean square; 4% of their mean), and the oxide ion's by 9%. Against the RPA at the same structures, 131 barriers of F, Cl, N₂ and the oxide ion differed by 8% in r²SCAN, 4% in HSE06, 5% in DD-PBE0 and 14% in HISS (root mean squares, over their mean of 1.3 eV). But 31 of a peroxide were on average 5% under the RPA's in r²SCAN, and 28% over it in HSE06, 33% in DD-PBE0 and 55% in HISS. These defects' prefactors weren't tested, and nor was the harmonic approximation.", "lab_check": "We know of no measured barrier or rate that is surely this defect's, so these values are unchecked.", "cell": {"atoms": "In24 Ga24 Zn24 O96", "side_Å": 13.47, "film's_density_g/cm³": 5.24}, "site": "cell 3, site 140, an O that was chosen at random, apart from its cell's others", "charges": [{"charge": "−2", "start": {"it_is": "an oxide ion", "its_anions": [{"atom": "O", "its_metals_(and_how_many_O_each_has)": "Ga at 1.82 Å (4 O), Ga at 1.87 Å (4 O), Ga at 2.04 Å (5 O)", "Bader_charge_e": -1.33}]}, "other_charges'_lowest_forms,_with_electrons_at_the_conduction_edge": {"0": {"away_Å": 4.4, "over_this_start,_with_that_move_but_no_barrier_eV": {"r²SCAN": 1.69, "HSE06": 2.35, "DD-PBE0": 3.47, "HISS": 3.3, "HSE06, relaxed": 2.43}}, "−1": {"away_Å": 1.1, "over_this_start,_with_that_move_but_no_barrier_eV": {"r²SCAN": 1.29, "HSE06": 1.65, "DD-PBE0": 2.2, "HISS": 2.16, "HSE06, relaxed": 1.72}}}, "search": "22 relaxations at neighbouring places, 38 NEBs and 45 saddles, some of which may be the same", "hops": [{"hop": "the spare oxide ion moves on", "the_spare's_place_moves,_whichever_O_takes_it,_by_Å": 4.31, "saddles_on_the_way": 1, "film's_change": {"furthest_move": "O by 2.24 Å", "move_over_0.5_Å": "8 O, 2 Ga and 1 In", "bonds_broken": "2 In–O, 3 Ga–O and 2 Zn–O", "bonds_made": "2 In–O, 2 Ga–O and 3 Zn–O"}, "saddle": {"its_unstable_mode_moves_most": "O", "moving_O's_metals": "Ga at 2.05 Å (5 O), Zn at 2.08 Å (4 O), In at 2.14 Å (6 O), Zn at 2.48 Å (5 O)", "atoms_within_3.5_Å_of_the_moving_O_xyz": "O 0.00 0.00 0.00; Ga -1.20 -0.80 1.45; Zn -0.39 1.85 -0.87; In 1.50 -1.20 -0.96; Ga 1.63 0.76 1.52; Zn -1.71 -0.72 -1.65; O -0.10 0.36 2.46; O 2.76 -0.19 0.38; O -2.67 -0.95 0.19; O -0.18 -1.83 -2.24; O -1.84 1.15 -1.97; O -0.86 -2.68 1.21; O 1.45 0.44 -2.74; O -0.93 3.01 0.57; O 1.94 2.50 1.02", "imaginary_wavenumber_cm⁻¹": 109}, "end": {"it_is": "an oxide ion", "its_anions": [{"atom": "O", "its_metals_(and_how_many_O_each_has)": "Ga at 1.85 Å (4 O), Zn at 2.07 Å (5 O), In at 2.10 Å (5 O)", "Bader_charge_e": -1.3}]}, "end_over_the_start_eV": {"r²SCAN": 0.22, "HSE06": 0.35, "DD-PBE0": 0.4, "HISS": 0.51}, "barrier_eV": {"r²SCAN": 0.78, "HSE06": 1.01, "DD-PBE0": 1.12, "HISS": 1.34, "HSE06, relaxed": 1.02}, "barrier's_range_across_methods": {"eV": 0.55, "percent_of_their_mean": 53}, "zero-point_change_eV": -0.1, "rates": {"100 °C": {"prefactor_THz": 15.0, "log10_of_the_rate_per_second": {"r²SCAN": 2.6, "HSE06": -0.4, "DD-PBE0": -1.9, "HISS": -4.9, "HSE06, relaxed": -0.6}, "range_in_decades": 7.5}, "250 °C": {"prefactor_THz": 9.5, "log10_of_the_rate_per_second": {"r²SCAN": 5.4, "HSE06": 3.3, "DD-PBE0": 2.2, "HISS": 0.1, "HSE06, relaxed": 3.1}, "range_in_decades": 5.3}, "400 °C": {"prefactor_THz": 7.7, "log10_of_the_rate_per_second": {"r²SCAN": 7.0, "HSE06": 5.3, "DD-PBE0": 4.5, "HISS": 2.9, "HSE06, relaxed": 5.2}, "range_in_decades": 4.1}}, "notes": ["At the end, relaxing in HSE06 led to another structure, with a move of 0.8 Å, so that has no value."]}, {"hop": "the spare oxide ion moves on", "the_spare's_place_moves,_whichever_O_takes_it,_by_Å": 4.01, "saddles_on_the_way": 6, "film's_change": {"furthest_move": "O by 3.33 Å", "move_over_0.5_Å": "12 O, 2 Zn, 2 In and 1 Ga", "bonds_broken": "4 In–O, 3 Ga–O and 3 Zn–O", "bonds_made": "7 In–O, 3 Ga–O and 3 Zn–O"}, "saddle": {"its_unstable_mode_moves_most": "O", "moving_O's_metals": "Ga at 1.81 Å (5 O), In at 2.08 Å (5 O)", "atoms_within_3.5_Å_of_the_moving_O_xyz": "O 0.00 0.00 0.00; Ga -1.48 -1.05 -0.09; In -0.38 1.28 -1.60; O -1.34 -0.64 -2.09; Zn 0.26 -1.75 -2.03; O 0.99 2.72 -0.76; O -0.96 -2.88 -0.67; O -3.12 0.23 0.22; O -2.09 -1.86 1.46; O -1.71 2.79 -0.72", "imaginary_wavenumber_cm⁻¹": 50}, "end": {"it_is": "an oxide ion", "its_anions": [{"atom": "O", "its_metals_(and_how_many_O_each_has)": "In at 2.06 Å (4 O), Ga at 2.12 Å (6 O), In at 2.22 Å (5 O), In at 2.42 Å (6 O)", "Bader_charge_e": -1.31}]}, "end_over_the_start_eV": {"r²SCAN": 0.39, "HSE06": 0.48, "DD-PBE0": 0.52, "HISS": 0.59, "HSE06, relaxed": 0.48}, "barrier_eV": {"r²SCAN": 0.94, "HSE06": 1.05, "DD-PBE0": 1.1, "HISS": 1.16}, "barrier's_range_across_methods": {"eV": 0.22, "percent_of_their_mean": 21}, "zero-point_change_eV": -0.03, "rates": {"100 °C": {"prefactor_THz": 6.2, "log10_of_the_rate_per_second": {"r²SCAN": 0.1, "HSE06": -1.4, "DD-PBE0": -2.1, "HISS": -2.9}, "range_in_decades": 3.0}, "250 °C": {"prefactor_THz": 5.6, "log10_of_the_rate_per_second": {"r²SCAN": 3.7, "HSE06": 2.6, "DD-PBE0": 2.1, "HISS": 1.5}, "range_in_decades": 2.1}, "400 °C": {"prefactor_THz": 5.4, "log10_of_the_rate_per_second": {"r²SCAN": 5.7, "HSE06": 4.8, "DD-PBE0": 4.5, "HISS": 4.0}, "range_in_decades": 1.7}}, "notes": ["At the saddle, a run in relaxed HSE06 failed.", "Much of the cell rearranges on the way, so its barrier and prefactor may depend strongly on the cell's size."]}], "barriers_of_the_other_hops_that_were_found,_in_r²SCAN_at_the_lower_cutoff_eV": [1.08, 1.09, 1.26, 1.58], "notes": ["r²SCAN's search also met a minimum 0.27 eV under the start, with the defect 5.9 Å away and 18 of the atoms moved by over 0.5 Å. That may be a gain of the film's own."]}, {"charge": "0", "start": {"it_is": "a peroxide ion", "bonds": ["O–O at 1.475 Å"], "its_anions": [{"atom": "O", "its_metals_(and_how_many_O_each_has)": "Ga at 1.87 Å (4 O), Zn at 2.11 Å (4 O)", "Bader_charge_e": -0.73}, {"atom": "O", "its_metals_(and_how_many_O_each_has)": "Ga at 1.91 Å (4 O), In at 2.54 Å (6 O)", "Bader_charge_e": -0.67}]}, "other_charges'_lowest_forms,_with_electrons_at_the_conduction_edge": {"−1": {"away_Å": 3.4, "over_this_start,_with_that_move_but_no_barrier_eV": {"r²SCAN": -0.41, "HSE06": -0.7, "DD-PBE0": -1.26, "HISS": -1.15, "HSE06, relaxed": -0.71}}, "−2": {"away_Å": 4.4, "over_this_start,_with_that_move_but_no_barrier_eV": {"r²SCAN": -1.69, "HSE06": -2.35, "DD-PBE0": -3.47, "HISS": -3.3, "HSE06, relaxed": -2.43}}}, "search": "36 relaxations at neighbouring places, 14 NEBs and 17 saddles, some of which may be the same", "hops": [{"hop": "the O–O bond passes to another pair of O", "saddles_on_the_way": 1, "film's_change": {"furthest_move": "O by 2.35 Å", "move_over_0.5_Å": "5 O, 2 Ga and 2 Zn", "bonds_broken": "1 In–O, 3 Ga–O and 2 Zn–O", "bonds_made": "2 Ga–O and 1 Zn–O"}, "saddle": {"its_unstable_mode_moves_most": "O", "bonds": ["O–O at 1.922 Å", "O–O at 1.937 Å"], "its_anions": [{"atom": "O", "its_metals_(and_how_many_O_each_has)": "Zn at 1.99 Å (4 O), Ga at 2.16 Å (5 O)", "Bader_charge_e": -0.63}, {"atom": "O", "its_metals_(and_how_many_O_each_has)": "Ga at 1.83 Å (4 O), Ga at 1.86 Å (5 O)", "Bader_charge_e": -1.06}, {"atom": "O", "its_metals_(and_how_many_O_each_has)": "Ga at 1.83 Å (4 O), Ga at 1.84 Å (4 O)", "Bader_charge_e": -1.08}], "moving_O's_metals": "Zn at 1.99 Å (4 O), Ga at 2.16 Å (5 O)", "atoms_within_3.5_Å_of_the_moving_O_xyz": "O 0.00 0.00 0.00; O 0.27 0.42 1.86; O -0.06 -0.59 -1.84; Zn 0.04 1.91 -0.57; Ga 1.65 -0.66 1.23; O 2.51 -1.05 -0.43; Ga 1.25 -1.84 -1.66; Ga -1.55 0.32 -2.46; O 0.86 -2.28 1.66; O 1.74 2.12 -1.31; O -1.34 2.01 -1.91; Ga -0.45 -3.02 0.56; Ga 0.53 2.13 2.45; O -2.16 -2.50 0.53; Zn 3.13 0.85 -1.18; O -0.06 3.31 1.04", "imaginary_wavenumber_cm⁻¹": 313}, "end": {"it_is": "a peroxide ion", "bonds": ["O–O at 1.485 Å"], "its_anions": [{"atom": "O", "its_metals_(and_how_many_O_each_has)": "Ga at 1.87 Å (4 O), Zn at 2.00 Å (4 O)", "Bader_charge_e": -0.73}, {"atom": "O", "its_metals_(and_how_many_O_each_has)": "Ga at 1.86 Å (4 O)", "Bader_charge_e": -0.69}]}, "end_over_the_start_eV": {"r²SCAN": 0.61, "HSE06": 0.53, "DD-PBE0": 0.52, "HISS": 0.48}, "barrier_eV": {"r²SCAN": 1.29, "HSE06": 1.58, "DD-PBE0": 1.69, "HISS": 1.86, "HSE06, relaxed": 1.59}, "barrier's_range_across_methods": {"eV": 0.57, "percent_of_their_mean": 35}, "zero-point_change_eV": -0.03, "rates": {"100 °C": {"prefactor_THz": 35.0, "log10_of_the_rate_per_second": {"r²SCAN": -3.9, "HSE06": -7.8, "DD-PBE0": -9.3, "HISS": -11.5, "HSE06, relaxed": -7.9}, "range_in_decades": 7.7}, "250 °C": {"prefactor_THz": 31.0, "log10_of_the_rate_per_second": {"r²SCAN": 1.1, "HSE06": -1.8, "DD-PBE0": -2.8, "HISS": -4.4, "HSE06, relaxed": -1.8}, "range_in_decades": 5.5}, "400 °C": {"prefactor_THz": 30.0, "log10_of_the_rate_per_second": {"r²SCAN": 3.8, "HSE06": 1.6, "DD-PBE0": 0.8, "HISS": -0.4, "HSE06, relaxed": 1.6}, "range_in_decades": 4.2}}, "notes": ["At the end, relaxing in HSE06 led to another structure, with a move of 0.6 Å, so that has no value."]}], "barriers_of_the_other_hops_that_were_found,_in_r²SCAN_at_the_lower_cutoff_eV": [1.32, 1.4, 1.45, 1.59, 1.63, 1.77, 2.3], "notes": ["In r²SCAN, HSE06, DD-PBE0, HISS and relaxed HSE06, another charge's lowest form lies under the top of every hop that was found, so it may sooner change its charge in a film that has free electrons. Doing so in place may take more."]}], "note_on_the_runs": "A run of rough relaxations has up to four, with the time of all and the steps of the longest.", "run_times": ["rough r²SCAN relaxations of a search, in our DFT code, 15 runs (169 atoms): 513 to 2,415 s each on 4 vCPUs (AMD EPYC, Intel Xeon).", "rough r²SCAN bands, with their saddles and descents, in our DFT code, 52 runs (169 atoms): 405 to 14,991 s each on 4 vCPUs (AMD EPYC, AMD EPYC 9755, Intel Xeon).", "r²SCAN saddle search and single point, in our DFT code, 3 runs (169 atoms): 447 to 719 s each on 8 vCPUs (AMD EPYC, AMD EPYC 9755, Intel Xeon).", "single points in HSE06, DD-PBE0, HISS, with the search for lower states, in our DFT code, 6 runs (169 atoms): 40 to 51 s each on one H100.", "HSE06 saddle search and single point, in our DFT code, 2 runs (169 atoms): 31 to 35 s each on one H100.", "r²SCAN relaxation and single point, in our DFT code, 3 runs (169 atoms): 357 to 540 s each on 8 vCPUs (AMD EPYC, Intel Xeon).", "HSE06 relaxation and single point, in our DFT code, 3 runs (169 atoms): 22 to 36 s each on one H100.", "the whole cell's rough r²SCAN force constants, by finite differences, in our DFT code, 9 runs (169 atoms): 178 to 214 s each on one H100.", "single points in r²SCAN, HSE06, DD-PBE0, HISS, with the search for lower states, in our DFT code, 5 runs (169 atoms): 41 to 62 s each on one H100."]}